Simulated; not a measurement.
{"formula": "La2Y3In4", "space_group": "P2_1/c", "property": "Bader charges", "method": {"name": "r²SCAN, with Bader's analysis of the density", "program": "our DFT code", "known_error": "In our tests on over 100 crystals, our DFT code's and VASP's mean charges of an element differed by 0.01 e in the median, and by about 0.3 e at most, in perchlorates, where our DFT code's match a calculation with all the electrons."}, "notes": ["Sites are numbered by element in the order of the structure's list, and are given only where an element's atoms differ by 0.05 e or more.", "A Bader charge is not an oxidation state: in a salt it's usually smaller, and in an alloy it also counts how the atoms share the space.", "Our own script averages the atoms' charges, and gives any maximum of the density on a bond between two like atoms of a non-metal or metalloid to those atoms.", "Electrons between the atoms, as in an electride, count as an atom's unless the density has a maximum there."], "values": {"mean_charges_e": {"La": 1.37, "Y": 1.51, "In": -1.82}, "charges_of_unlike_sites_e": {"In1": -1.84, "In2": -1.79}, "mean_basin_volumes_Å3": {"La": 27.4, "Y": 19.3, "In": 41.0}}, "structure": {"cell": {"a": 8.466, "b": 8.451, "c": 8.132, "beta": 108.04}, "sites": [["La", "4e", 0.3065, 0.1791, 0.4287], ["Y", "2a", 0, 0, 0], ["Y", "4e", 0.253, 0.673, 0.2519], ["In", "4e", 0.0053, 0.1238, 0.6283], ["In", "4e", 0.4205, 0.5337, 0.6394]], "relaxed_in": "r²SCAN", "starting_structure": "a guess, made by putting other elements into another crystal's structure, and relaxing or resizing it with learned potentials"}, "ground_state": {"method": "r²SCAN", "program": "our DFT code", "energy_above_hull_meV_per_atom": 0, "magnetic_order": "none"}, "run_times": {"this_property": ["Our DFT code, r²SCAN single point with Bader charges (18 atoms, 168 k-points): 34 s on 16 vCPUs (AMD EPYC)."]}}